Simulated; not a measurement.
{"material": "Pa-3 SrN₂O₆(100) on R-3 ZnTiO₃(10-14)", "family": "junctions of semiconductors and insulators", "design": {"substrate": "ZnTiO3", "film": "SrN2O6", "fit": 1}, "method": "One abrupt interface between two stoichiometric slabs in vacuum, at 0 K, with the film strained to the substrate. Indices are on the axes of each space group's standard setting. Each crystal was relaxed beforehand in r²SCAN+rVV10 in VASP. The learned potential PET-MAD ranked its faces and endings, and with D3 chose the arrangement, and but for magnetic metals and some other magnets set the film's thinning and inner displacements and each slab's far face, which DFT holds as they are. r²SCAN+rVV10 in our DFT code (PAW, 480 eV, dipole correction) relaxed up to 6 Å on each side of the interface, and the same atoms of each slab alone, for up to three pairs of endings. The values are those of the pair with the highest work of separation less the cost of its two cuts, which is the potential's less what the bare slabs gain in DFT. Band edges are those of the unstrained bulk crystals in HSE06, plus any spin–orbit shift from r²SCAN in VASP, lined up by the atoms' potentials in each slab's middle, and followed to the interface along any field there.", "check_against_measurements": {"summary": "The valence offsets were compared with published measurements on 103 pairs, whatever face was measured, and the conduction offsets on 40, many of them derived from measured gaps. They were 0.91 and 0.93 eV off (root mean square). Half of the valence offsets were within 0.38 eV, but 19 missed by over 1 eV, and the worst by 3.9 eV. Sorted afterwards, those with a face that is said to be made neutral by a partly filled plane, or with a warning of a field, did no better than predicting no change, and those with a gap of over 6 eV were about 1.2 eV off. The work and the dipole are unchecked. About a fifth of the library was added after this comparison: most of its magnets, ordered alloys and semimetals, every crystal of over 24 atoms, and those with Pr, Nd or a noble gas.", "properties": {"valence offset": {"bar": "missed, with a mean error in a change of 0.92 eV, against a bar of 0.35 and 1.76 for predicting no change", "least_change_taken_as_resolved": "0.95 eV"}, "conduction offset": {"bar": "missed, with a mean error in a change of 0.70 eV, against a bar of 0.35 and 1.42 for predicting no change", "least_change_taken_as_resolved": "0.95 eV"}}}, "known_limit": "Our DFT code often warns that a k-mesh, which is shifted off Γ, lacks the crystal's symmetry. For 107 bulk crystals with that warning, the HSE06 gaps were within 0.1 eV of VASP's. Its effect on the slabs is untested.", "warnings": ["Only those faces of SrN₂O₆ that have small cells were tried, so it may have one of lower energy.", "Nothing tests how far the two crystals would react in time, or whether this interface could be grown. Other faces, endings or oxygen contents can give very different values."], "caution": "Some of these results are doubtful; see the notes after them.", "substrate": {"formula": "ZnTiO3", "space_group": "R-3", "lattice_lengths_A": [5.069, 5.069, 13.822], "face": "(10-14)", "cells_in_the_ending": 1, "outer_planes_before_relaxing": "O, O₂ at 0.7 Å, ZnTi at 1.1 Å, ZnTi at 1.5 Å (the cut goes through a plane of O₂, and leaves it partly filled, with O)", "on_the_relaxed_bare_face": "each element's outermost atom lies at a depth of 0.0 Å for O, 1.0 Å for Ti and 1.1 Å for Zn", "hse06_gap_eV": 4.76, "r2scan_rvv10_gap_without_spin_orbit_coupling_eV": 3.45, "spin_orbit_coupling_included": true, "bare_ionisation_energy_eV": 8.35, "bare_electron_affinity_eV": 3.59}, "film": {"formula": "SrN2O6", "space_group": "Pa-3", "lattice_lengths_A": [7.684, 7.684, 7.684], "face": "(100)", "cells_in_the_ending": 1, "outer_planes_before_relaxing": "O₄, N₂ at 0.5 Å, Sr₂O₂ at 1.7 Å, O₂ at 1.9 Å", "on_the_relaxed_bare_face": "each element's outermost atom lies at a depth of 0.0 Å for O, 0.6 Å for N and 2.0 Å for Sr", "note": "The lattice lengths are the unstrained crystal's, and the bare levels the strained film's.", "hse06_gap_eV": 5.78, "r2scan_rvv10_gap_without_spin_orbit_coupling_eV": 4.31, "spin_orbit_coupling_included": true, "bare_ionisation_energy_eV": 9.74, "bare_electron_affinity_eV": 3.96}, "fit": "2 cells of SrN₂O₆(100) on 3 of ZnTiO₃(10-14), with [010] along [20-2-1], in 113.3 Å² and 390 atoms; the film is strained by −1.0% and −3.0% in the plane and +4.2% along its normal", "values": {"valence_offset_eV": -1.22, "conduction_offset_eV": -0.2, "work_of_separation_J_per_m2": 0.55, "shortest_distance_across_A": 2.09, "interface_dipole_eV": 0.18, "alignment": "staggered (type II), with the lower conduction edge in SrN₂O₆ and the higher valence edge in ZnTiO₃"}, "standard_errors": {}, "definitions": {"valence_offset_eV": "The film's valence edge less the substrate's.", "conduction_offset_eV": "The film's conduction edge less the substrate's.", "work_of_separation_J_per_m2": "The energy to part the interface into two relaxed slabs, with the film still strained.", "shortest_distance_across_A": "The shortest distance between an atom of the substrate and one of the film.", "interface_dipole_eV": "How far joining raises the film's levels against the substrate's, from where a common vacuum level puts them."}, "search": ["the learned potential PET-MAD, with D3's dispersion, relaxed 32 placings, and has a work of separation of 0.55 J/m² for this one", "ZnTiO₃ ends, before relaxing and in one cell of its face, in O, O₂ at 0.7 Å, ZnTi at 1.1 Å, ZnTi at 1.5 Å (the cut goes through a plane of O₂, and leaves it partly filled, with O)", "SrN₂O₆ ends, before relaxing and in one cell of its face, in O₄, N₂ at 0.5 Å, Sr₂O₂ at 1.7 Å, O₂ at 1.9 Å"], "other_endings": [], "bonding": "shortest distance across 2.09 Å (O–Zn, the film's atom first); contacts within 1.17 times their covalent radii and 0.7 Å of both atoms' shortest: O–Zn 1.8 per nm² at 2.09–2.13 Å, O–Ti 1.8 per nm² at 2.29–2.48 Å, Sr–O 2.6 per nm² at 2.60–2.85 Å", "structure": {"cell_A": [[0.0, 7.449, 0.0], [-15.208, 0.0, 0.0], [0.0, 0.0, 53.76]], "symbols": "O O O Ti Zn Zn Ti O O O O O O Ti Zn Zn Ti O O O O O O Ti Zn Zn Ti O O O O O O Ti Zn Zn Ti O O O O O O Ti Zn Zn Ti O O O O O O Ti Zn Zn Ti O O O O O O Ti Zn Zn Ti O O O O O O Ti Zn Zn Ti O O O O O O Ti Zn Zn Ti O O O O O O Ti Zn Zn Ti O O O O O O Ti Zn Zn Ti O O O O O O Ti Zn Zn Ti O O O O O O Ti Zn Zn Ti O O O O O O Ti Zn Zn Ti O O O O O O Ti Zn Zn Ti O O O O O O Ti Zn Zn Ti O O O O O O Ti Zn Zn Ti O O O O O O Ti Zn Zn Ti O O O O O O Ti Zn Zn Ti O O O O O O Ti Zn Zn Ti O O O O O O Ti Zn Zn Ti O O O O O O O N N O O Sr Sr O O N N O O O O O O O O N N O O Sr Sr O O N N O O O O O O O O N N O O Sr Sr O O N N O O O O O O O O N N O O Sr Sr O O N N O O O O O O O O N N O O Sr Sr O O N N O O O O O O O O N N O O Sr Sr O O N N O O O O O O O O N N O O Sr Sr O O N N O O O O O O O O N N O O Sr Sr O O N N O O O O O O O O N N O O Sr Sr O O N N O O O O O O O O N N O O Sr Sr O O N N O O O O", "substrate_atoms": 210, "positions_from_the_learned_potential_A": [[-6.65, 0.07, 7.28], [-5.78, 4.83, 7.96], [-9.39, 1.16, 7.96], [-10.39, 6.61, 8.23], [-10.26, 2.86, 8.43], [-7.55, 4.57, 8.82], [-7.76, 0.66, 8.57], [-8.56, 6.26, 8.78], [-7.04, 2.45, 8.97], [-6.15, 7.14, 9.77], [-9.17, 3.59, 9.93], [-8.35, 0.89, 10.64], [-6.78, 4.52, 10.75], [-7.64, 2.58, 10.94], [-7.63, 6.35, 11.06], [-10.18, 0.45, 11.32], [-10.16, 4.13, 11.44], [-5.95, 2.24, 11.66], [-9.44, 5.84, 11.73], [-8.61, 3.18, 12.45], [-6.62, 7.0, 12.65], [-5.77, 4.36, 13.36], [-9.29, 0.5, 13.4], [-10.14, 6.08, 13.67], [-10.14, 2.29, 13.75], [-7.6, 3.91, 14.06], [-7.6, 0.12, 14.14], [-8.46, 5.7, 14.42], [-6.9, 1.84, 14.45], [-6.05, 6.65, 15.17], [-9.16, 3.0, 15.36], [-8.3, 0.36, 16.08], [-6.75, 3.95, 16.11], [-7.6, 2.08, 16.39], [-7.6, 5.74, 16.46], [-10.14, 7.36, 16.78], [-10.14, 3.57, 16.85], [-5.92, 1.7, 17.13], [-9.44, 5.29, 17.16], [-8.59, 2.65, 17.88], [-6.62, 6.45, 18.08], [-5.77, 3.81, 18.79], [-9.29, 7.4, 18.83], [-10.14, 5.53, 19.11], [-10.14, 1.74, 19.18], [-7.6, 3.36, 19.49], [-7.6, 7.02, 19.57], [-8.46, 5.15, 19.85], [-6.9, 1.29, 19.88], [-6.04, 6.1, 20.59], [-9.14, 2.45, 20.77], [-8.29, 7.25, 21.49], [-6.74, 3.41, 21.58], [-7.59, 1.52, 21.82], [-7.57, 5.19, 21.93], [-10.1, 6.74, 22.19], [-10.12, 3.03, 22.26], [-5.91, 1.14, 22.53], [-9.39, 4.7, 22.56], [-8.6, 2.06, 23.28], [-6.59, 5.95, 23.51], [-5.7, 3.26, 24.31], [-9.24, 6.79, 24.24], [-10.01, 4.94, 24.59], [-10.26, 1.06, 24.42], [-7.55, 2.76, 24.87], [-7.48, 6.58, 24.99], [-8.41, 4.48, 25.28], [-6.89, 0.86, 25.25], [-6.13, 5.73, 26.03], [-1.58, 0.07, 7.28], [-0.71, 4.83, 7.96], [-4.32, 1.16, 7.96], [-5.32, 6.61, 8.23], [-5.19, 2.86, 8.43], [-2.48, 4.57, 8.82], [-2.69, 0.66, 8.57], [-3.49, 6.26, 8.78], [-1.97, 2.45, 8.97], [-1.08, 7.14, 9.77], [-4.1, 3.59, 9.93], [-3.29, 0.89, 10.64], [-1.72, 4.52, 10.75], [-2.57, 2.58, 10.94], [-2.56, 6.35, 11.06], [-5.11, 0.45, 11.32], [-5.09, 4.13, 11.44], [-0.88, 2.24, 11.66], [-4.37, 5.84, 11.73], [-3.54, 3.18, 12.45], [-1.55, 7.0, 12.65], [-0.7, 4.36, 13.36], [-4.22, 0.5, 13.4], [-5.07, 6.08, 13.67], [-5.07, 2.29, 13.75], [-2.53, 3.91, 14.06], [-2.53, 0.12, 14.14], [-3.39, 5.7, 14.42], [-1.83, 1.84, 14.45], [-0.98, 6.65, 15.17], [-4.09, 3.0, 15.36], [-3.23, 0.36, 16.08], [-1.68, 3.95, 16.11], [-2.53, 2.08, 16.39], [-2.53, 5.74, 16.46], [-5.07, 7.36, 16.78], [-5.07, 3.57, 16.85], [-0.85, 1.7, 17.13], [-4.37, 5.29, 17.16], [-3.52, 2.65, 17.88], [-1.55, 6.45, 18.08], [-0.7, 3.81, 18.79], [-4.22, 7.4, 18.83], [-5.07, 5.53, 19.11], [-5.07, 1.74, 19.18], [-2.53, 3.36, 19.49], [-2.53, 7.02, 19.57], [-3.39, 5.15, 19.85], [-1.83, 1.29, 19.88], [-0.98, 6.1, 20.58], [-4.09, 2.46, 20.81], [-3.24, 7.26, 21.5], [-1.69, 3.4, 21.57], [-2.54, 1.51, 21.81], [-2.55, 5.18, 21.91], [-5.06, 6.76, 22.24], [-5.06, 3.07, 22.33], [-0.84, 1.14, 22.48], [-4.36, 4.75, 22.64], [-3.53, 2.07, 23.33], [-1.54, 5.87, 23.48], [-0.64, 3.24, 24.27], [-4.17, 6.82, 24.34], [-5.03, 5.02, 24.72], [-5.08, 1.12, 24.52], [-2.47, 2.86, 24.79], [-2.37, 6.51, 24.99], [-3.39, 4.52, 25.41], [-1.75, 0.74, 25.07], [-0.92, 5.67, 26.01], [-11.72, 0.07, 7.28], [-10.85, 4.83, 7.96], [-14.46, 1.16, 7.96], [-0.25, 6.61, 8.23], [-0.13, 2.86, 8.43], [-12.62, 4.57, 8.82], [-12.82, 0.66, 8.57], [-13.63, 6.26, 8.78], [-12.11, 2.45, 8.97], [-11.22, 7.14, 9.77], [-14.24, 3.59, 9.93], [-13.42, 0.89, 10.64], [-11.85, 4.52, 10.75], [-12.71, 2.58, 10.94], [-12.7, 6.35, 11.06], [-0.04, 0.45, 11.32], [-0.02, 4.13, 11.44], [-11.02, 2.24, 11.66], [-14.51, 5.84, 11.73], [-13.68, 3.18, 12.45], [-11.69, 7.0, 12.65], [-10.84, 4.36, 13.36], [-14.36, 0.5, 13.4], [-15.21, 6.08, 13.67], [-15.21, 2.29, 13.75], [-12.67, 3.91, 14.06], [-12.67, 0.12, 14.14], [-13.53, 5.7, 14.42], [-11.97, 1.84, 14.45], [-11.12, 6.65, 15.17], [-14.23, 3.0, 15.36], [-13.37, 0.36, 16.08], [-11.82, 3.95, 16.11], [-12.67, 2.08, 16.39], [-12.67, 5.74, 16.46], [-15.21, 7.36, 16.78], [-15.21, 3.57, 16.85], [-10.99, 1.7, 17.13], [-14.51, 5.29, 17.16], [-13.66, 2.65, 17.88], [-11.69, 6.45, 18.08], [-10.84, 3.81, 18.79], [-14.36, 7.4, 18.83], [-15.21, 5.53, 19.11], [-15.21, 1.74, 19.18], [-12.67, 3.36, 19.49], [-12.67, 7.02, 19.57], [-13.53, 5.15, 19.85], [-11.97, 1.29, 19.88], [-11.12, 6.1, 20.57], [-14.22, 2.47, 20.79], [-13.38, 7.26, 21.49], [-11.82, 3.38, 21.53], [-12.67, 1.51, 21.8], [-12.68, 5.16, 21.87], [-15.2, 6.76, 22.21], [-0.0, 3.05, 22.28], [-10.98, 1.11, 22.47], [-14.5, 4.73, 22.56], [-13.66, 2.08, 23.32], [-11.63, 5.88, 23.39], [-10.78, 3.19, 24.2], [-14.29, 6.8, 24.25], [-15.14, 5.02, 24.6], [-15.15, 1.12, 24.46], [-12.6, 2.85, 24.8], [-12.48, 6.38, 24.9], [-13.5, 4.59, 25.22], [-12.03, 0.65, 25.18], [-11.12, 5.45, 25.92], [-7.67, 5.04, 46.42], [-3.96, 4.85, 46.48], [-8.97, 3.31, 46.21], [-5.2, 6.62, 46.26], [-4.78, 5.53, 45.86], [-8.55, 4.41, 45.83], [-5.2, 5.08, 44.73], [-9.05, 4.93, 44.76], [-10.99, 3.16, 44.5], [-7.18, 6.78, 44.47], [-9.48, 0.86, 44.48], [-5.71, 1.61, 44.5], [-9.87, 0.45, 43.35], [-6.08, 2.04, 43.38], [-5.47, 2.97, 42.83], [-9.24, 7.01, 42.75], [-7.07, 1.52, 42.81], [-10.89, 0.95, 42.83], [-10.83, 4.73, 42.37], [-7.07, 5.23, 42.27], [-5.48, 6.7, 42.26], [-9.27, 3.23, 42.33], [-6.01, 5.69, 41.76], [-9.89, 4.17, 41.78], [-5.5, 5.13, 40.77], [-9.55, 4.54, 40.64], [-7.18, 3.12, 40.55], [-10.98, 6.84, 40.54], [-8.85, 1.1, 40.33], [-4.81, 1.69, 40.46], [-8.37, 0.54, 39.31], [-4.56, 2.0, 39.27], [-8.9, 6.97, 38.83], [-5.23, 2.89, 38.69], [-3.64, 1.4, 38.64], [-7.35, 0.98, 38.75], [-7.36, 4.7, 38.33], [-3.63, 5.13, 38.43], [-8.92, 3.26, 38.27], [-5.22, 6.63, 38.38], [-4.55, 5.73, 37.82], [-8.38, 4.27, 37.78], [-4.81, 5.42, 36.63], [-8.87, 4.84, 36.76], [-10.98, 3.12, 36.54], [-7.18, 6.85, 36.54], [-9.56, 0.81, 36.46], [-5.5, 1.41, 36.33], [-9.8, 0.5, 35.25], [-5.98, 1.98, 35.3], [-5.44, 2.98, 34.82], [-9.11, 7.07, 34.68], [-7.01, 1.54, 34.75], [-10.71, 1.12, 34.63], [-10.72, 4.83, 34.43], [-6.99, 5.25, 34.35], [-5.45, 6.72, 34.25], [-9.14, 3.33, 34.38], [-5.98, 5.7, 33.78], [-9.81, 4.23, 33.82], [-5.5, 5.13, 32.76], [-9.55, 4.54, 32.63], [-7.18, 3.12, 32.54], [-10.98, 6.84, 32.53], [-8.9, 1.08, 32.27], [-4.98, 1.55, 32.37], [-8.37, 0.54, 31.27], [-4.56, 2.02, 31.29], [-8.9, 6.98, 30.75], [-5.15, 3.0, 30.77], [-3.58, 1.51, 30.72], [-7.3, 0.99, 30.81], [-7.35, 4.59, 30.28], [-3.49, 5.27, 30.4], [-9.04, 3.25, 30.21], [-5.12, 6.68, 30.49], [-4.47, 5.82, 29.88], [-8.39, 4.17, 29.71], [-4.82, 5.5, 28.72], [-8.76, 4.7, 28.64], [-11.0, 3.37, 28.46], [-7.04, 6.7, 28.65], [-10.11, 0.82, 28.2], [-5.45, 1.31, 28.47], [-9.5, 0.71, 27.14], [-6.32, 2.14, 28.08], [-5.98, 3.26, 27.66], [-8.82, 7.13, 26.9], [-7.52, 1.82, 28.14], [-9.54, 1.66, 26.3], [-0.07, 5.04, 46.42], [-11.56, 4.85, 46.48], [-1.37, 3.31, 46.21], [-12.81, 6.62, 46.26], [-12.38, 5.53, 45.86], [-0.95, 4.41, 45.83], [-12.81, 5.08, 44.73], [-1.45, 4.93, 44.76], [-3.39, 3.16, 44.5], [-14.78, 6.78, 44.47], [-1.88, 0.86, 44.48], [-13.31, 1.61, 44.5], [-2.26, 0.45, 43.35], [-13.68, 2.04, 43.38], [-13.08, 2.97, 42.83], [-1.63, 7.01, 42.75], [-14.67, 1.52, 42.81], [-3.28, 0.95, 42.83], [-3.23, 4.73, 42.37], [-14.67, 5.23, 42.27], [-13.08, 6.7, 42.26], [-1.67, 3.23, 42.33], [-13.62, 5.69, 41.76], [-2.28, 4.17, 41.78], [-13.1, 5.13, 40.77], [-1.95, 4.54, 40.64], [-14.78, 3.12, 40.55], [-3.38, 6.84, 40.54], [-1.25, 1.1, 40.33], [-12.41, 1.69, 40.46], [-0.76, 0.54, 39.31], [-12.16, 2.0, 39.27], [-1.3, 6.97, 38.83], [-12.83, 2.89, 38.69], [-11.25, 1.4, 38.64], [-14.96, 0.98, 38.75], [-14.96, 4.7, 38.33], [-11.24, 5.13, 38.43], [-1.32, 3.26, 38.27], [-12.82, 6.63, 38.38], [-12.15, 5.73, 37.82], [-0.78, 4.27, 37.78], [-12.41, 5.42, 36.63], [-1.26, 4.84, 36.76], [-3.38, 3.12, 36.54], [-14.78, 6.85, 36.54], [-1.96, 0.81, 36.46], [-13.11, 1.41, 36.33], [-2.19, 0.5, 35.25], [-13.59, 1.98, 35.3], [-13.05, 2.98, 34.82], [-1.51, 7.07, 34.68], [-14.61, 1.54, 34.75], [-3.1, 1.12, 34.63], [-3.12, 4.83, 34.43], [-14.6, 5.25, 34.35], [-13.05, 6.72, 34.25], [-1.53, 3.33, 34.38], [-13.58, 5.7, 33.78], [-2.2, 4.23, 33.82], [-13.1, 5.13, 32.76], [-1.95, 4.54, 32.63], [-14.78, 3.12, 32.54], [-3.38, 6.84, 32.53], [-1.05, 0.94, 32.15], [-12.7, 1.51, 32.2], [-0.78, 0.53, 30.99], [-12.24, 1.94, 31.11], [-1.46, 7.02, 30.51], [-12.79, 2.92, 30.55], [-11.23, 1.41, 30.61], [-15.1, 1.06, 30.3], [-15.12, 4.64, 30.3], [-11.32, 5.4, 30.14], [-1.51, 3.18, 30.31], [-13.09, 6.62, 30.29], [-12.42, 5.79, 29.69], [-0.89, 4.09, 29.76], [-12.83, 5.3, 28.59], [-1.25, 4.48, 28.61], [-3.57, 3.29, 28.6], [-0.01, 6.65, 28.28], [-2.18, 1.21, 27.95], [-13.11, 0.87, 28.19], [-3.04, 0.82, 27.15], [-13.51, 1.56, 27.24], [-12.87, 2.6, 26.91], [-3.26, 7.06, 27.01], [-14.56, 1.24, 26.62], [-3.7, 1.68, 26.49]], "relaxed_positions_A": [[-6.65, 0.07, 7.28], [-5.78, 4.83, 7.96], [-9.39, 1.16, 7.96], [-10.39, 6.61, 8.23], [-10.26, 2.86, 8.43], [-7.55, 4.57, 8.82], [-7.76, 0.66, 8.57], [-8.56, 6.26, 8.78], [-7.04, 2.45, 8.97], [-6.15, 7.14, 9.77], [-9.17, 3.59, 9.93], [-8.35, 0.89, 10.64], [-6.78, 4.52, 10.75], [-7.64, 2.58, 10.94], [-7.63, 6.35, 11.06], [-10.18, 0.45, 11.32], [-10.16, 4.13, 11.44], [-5.95, 2.24, 11.66], [-9.44, 5.84, 11.73], [-8.61, 3.18, 12.45], [-6.62, 7.0, 12.65], [-5.77, 4.36, 13.36], [-9.29, 0.5, 13.4], [-10.14, 6.08, 13.67], [-10.14, 2.29, 13.75], [-7.6, 3.91, 14.06], [-7.6, 0.12, 14.14], [-8.46, 5.7, 14.42], [-6.9, 1.84, 14.45], [-6.05, 6.65, 15.17], [-9.16, 3.0, 15.36], [-8.3, 0.36, 16.08], [-6.75, 3.95, 16.11], [-7.6, 2.08, 16.39], [-7.6, 5.74, 16.46], [-10.14, 7.36, 16.78], [-10.14, 3.57, 16.85], [-5.92, 1.7, 17.13], [-9.44, 5.29, 17.16], [-8.59, 2.65, 17.88], [-6.62, 6.45, 18.08], [-5.77, 3.81, 18.79], [-9.29, 7.4, 18.83], [-10.14, 5.53, 19.11], [-10.14, 1.74, 19.18], [-7.6, 3.36, 19.49], [-7.6, 7.02, 19.57], [-8.46, 5.15, 19.85], [-6.9, 1.29, 19.88], [-6.04, 6.09, 20.6], [-9.13, 2.44, 20.78], [-8.28, 7.25, 21.51], [-6.73, 3.4, 21.59], [-7.58, 1.51, 21.82], [-7.57, 5.2, 21.91], [-10.1, 6.73, 22.19], [-10.11, 3.02, 22.27], [-5.9, 1.14, 22.54], [-9.38, 4.69, 22.58], [-8.58, 2.05, 23.3], [-6.59, 5.95, 23.52], [-5.69, 3.25, 24.33], [-9.25, 6.77, 24.26], [-9.99, 4.92, 24.6], [-10.25, 1.07, 24.42], [-7.54, 2.76, 24.87], [-7.48, 6.58, 24.98], [-8.42, 4.45, 25.32], [-6.88, 0.85, 25.27], [-6.15, 5.72, 26.05], [-1.58, 0.07, 7.28], [-0.71, 4.83, 7.96], [-4.32, 1.16, 7.96], [-5.32, 6.61, 8.23], [-5.19, 2.86, 8.43], [-2.48, 4.57, 8.82], [-2.69, 0.66, 8.57], [-3.49, 6.26, 8.78], [-1.97, 2.45, 8.97], [-1.08, 7.14, 9.77], [-4.1, 3.59, 9.93], [-3.29, 0.89, 10.64], [-1.72, 4.52, 10.75], [-2.57, 2.58, 10.94], [-2.56, 6.35, 11.06], [-5.11, 0.45, 11.32], [-5.09, 4.13, 11.44], [-0.88, 2.24, 11.66], [-4.37, 5.84, 11.73], [-3.54, 3.18, 12.45], [-1.55, 7.0, 12.65], [-0.7, 4.36, 13.36], [-4.22, 0.5, 13.4], [-5.07, 6.08, 13.67], [-5.07, 2.29, 13.75], [-2.53, 3.91, 14.06], [-2.53, 0.12, 14.14], [-3.39, 5.7, 14.42], [-1.83, 1.84, 14.45], [-0.98, 6.65, 15.17], [-4.09, 3.0, 15.36], [-3.23, 0.36, 16.08], [-1.68, 3.95, 16.11], [-2.53, 2.08, 16.39], [-2.53, 5.74, 16.46], [-5.07, 7.36, 16.78], [-5.07, 3.57, 16.85], [-0.85, 1.7, 17.13], [-4.37, 5.29, 17.16], [-3.52, 2.65, 17.88], [-1.55, 6.45, 18.08], [-0.7, 3.81, 18.79], [-4.22, 7.4, 18.83], [-5.07, 5.53, 19.11], [-5.07, 1.74, 19.18], [-2.53, 3.36, 19.49], [-2.53, 7.02, 19.57], [-3.39, 5.15, 19.85], [-1.83, 1.29, 19.88], [-0.99, 6.1, 20.59], [-4.08, 2.47, 20.82], [-3.24, 7.26, 21.52], [-1.69, 3.41, 21.57], [-2.54, 1.51, 21.81], [-2.55, 5.19, 21.9], [-5.06, 6.76, 22.24], [-5.05, 3.07, 22.34], [-0.83, 1.14, 22.47], [-4.35, 4.75, 22.68], [-3.52, 2.07, 23.34], [-1.53, 5.87, 23.49], [-0.63, 3.24, 24.28], [-4.17, 6.82, 24.38], [-5.02, 5.02, 24.76], [-5.07, 1.13, 24.52], [-2.46, 2.87, 24.78], [-2.36, 6.52, 24.99], [-3.4, 4.49, 25.47], [-1.75, 0.75, 25.08], [-0.92, 5.69, 26.01], [-11.72, 0.07, 7.28], [-10.85, 4.83, 7.96], [-14.46, 1.16, 7.96], [-0.25, 6.61, 8.23], [-0.13, 2.86, 8.43], [-12.62, 4.57, 8.82], [-12.82, 0.66, 8.57], [-13.63, 6.26, 8.78], [-12.11, 2.45, 8.97], [-11.22, 7.14, 9.77], [-14.24, 3.59, 9.93], [-13.42, 0.89, 10.64], [-11.85, 4.52, 10.75], [-12.71, 2.58, 10.94], [-12.7, 6.35, 11.06], [-0.04, 0.45, 11.32], [-0.02, 4.13, 11.44], [-11.02, 2.24, 11.66], [-14.51, 5.84, 11.73], [-13.68, 3.18, 12.45], [-11.69, 7.0, 12.65], [-10.84, 4.36, 13.36], [-14.36, 0.5, 13.4], [-15.21, 6.08, 13.67], [-15.21, 2.29, 13.75], [-12.67, 3.91, 14.06], [-12.67, 0.12, 14.14], [-13.53, 5.7, 14.42], [-11.97, 1.84, 14.45], [-11.12, 6.65, 15.17], [-14.23, 3.0, 15.36], [-13.37, 0.36, 16.08], [-11.82, 3.95, 16.11], [-12.67, 2.08, 16.39], [-12.67, 5.74, 16.46], [-15.21, 7.36, 16.78], [-15.21, 3.57, 16.85], [-10.99, 1.7, 17.13], [-14.51, 5.29, 17.16], [-13.66, 2.65, 17.88], [-11.69, 6.45, 18.08], [-10.84, 3.81, 18.79], [-14.36, 7.4, 18.83], [-15.21, 5.53, 19.11], [-15.21, 1.74, 19.18], [-12.67, 3.36, 19.49], [-12.67, 7.02, 19.57], [-13.53, 5.15, 19.85], [-11.97, 1.29, 19.88], [-11.13, 6.09, 20.58], [-14.22, 2.46, 20.8], [-13.38, 7.27, 21.5], [-11.81, 3.38, 21.55], [-12.66, 1.51, 21.8], [-12.67, 5.17, 21.86], [-15.2, 6.76, 22.2], [-0.0, 3.05, 22.28], [-10.98, 1.1, 22.48], [-14.49, 4.73, 22.58], [-13.65, 2.08, 23.33], [-11.62, 5.85, 23.41], [-10.79, 3.18, 24.21], [-14.28, 6.8, 24.28], [-15.14, 5.03, 24.61], [-15.15, 1.13, 24.45], [-12.62, 2.9, 24.77], [-12.48, 6.35, 24.92], [-13.51, 4.6, 25.28], [-11.99, 0.6, 25.24], [-11.12, 5.37, 25.97], [-7.67, 5.09, 46.31], [-3.96, 4.9, 46.37], [-8.98, 3.36, 46.1], [-5.21, 6.67, 46.14], [-4.78, 5.58, 45.75], [-8.56, 4.46, 45.72], [-5.21, 5.13, 44.62], [-9.05, 4.97, 44.65], [-10.99, 3.21, 44.39], [-7.18, 6.83, 44.35], [-9.48, 0.9, 44.37], [-5.71, 1.65, 44.38], [-9.87, 0.5, 43.24], [-6.08, 2.09, 43.27], [-5.47, 3.02, 42.72], [-9.24, 7.06, 42.64], [-7.07, 1.57, 42.7], [-10.89, 0.99, 42.72], [-10.83, 4.78, 42.26], [-7.07, 5.28, 42.15], [-5.48, 6.75, 42.15], [-9.27, 3.28, 42.22], [-6.02, 5.74, 41.65], [-9.89, 4.22, 41.67], [-5.5, 5.18, 40.66], [-9.55, 4.59, 40.52], [-7.18, 3.17, 40.43], [-10.98, 6.89, 40.43], [-8.86, 1.15, 40.22], [-4.81, 1.74, 40.35], [-8.37, 0.58, 39.2], [-4.56, 2.05, 39.15], [-8.91, 7.02, 38.72], [-5.23, 2.94, 38.58], [-3.64, 1.45, 38.53], [-7.35, 1.03, 38.64], [-7.36, 4.75, 38.22], [-3.64, 5.18, 38.32], [-8.92, 3.31, 38.16], [-5.22, 6.68, 38.27], [-4.55, 5.78, 37.71], [-8.39, 4.32, 37.67], [-4.81, 5.47, 36.52], [-8.87, 4.88, 36.65], [-10.98, 3.17, 36.43], [-7.18, 6.89, 36.43], [-9.56, 0.86, 36.34], [-5.5, 1.46, 36.22], [-9.8, 0.55, 35.14], [-5.99, 2.02, 35.19], [-5.44, 3.03, 34.71], [-9.11, 7.12, 34.57], [-7.01, 1.59, 34.64], [-10.71, 1.17, 34.52], [-10.73, 4.88, 34.32], [-7.0, 5.3, 34.23], [-5.45, 6.76, 34.14], [-9.14, 3.38, 34.27], [-5.98, 5.74, 33.67], [-9.81, 4.28, 33.71], [-5.5, 5.18, 32.65], [-9.55, 4.59, 32.52], [-7.18, 3.17, 32.43], [-10.98, 6.89, 32.42], [-8.88, 1.14, 32.2], [-4.97, 1.6, 32.28], [-8.35, 0.58, 31.2], [-4.54, 2.08, 31.2], [-8.88, 7.02, 30.7], [-5.11, 3.07, 30.69], [-3.56, 1.56, 30.63], [-7.3, 1.06, 30.72], [-7.33, 4.64, 30.22], [-3.47, 5.33, 30.31], [-9.06, 3.33, 30.08], [-5.12, 6.74, 30.42], [-4.47, 5.88, 29.8], [-8.37, 4.25, 29.62], [-4.84, 5.54, 28.65], [-8.69, 4.8, 28.54], [-10.95, 3.62, 28.16], [-7.03, 6.78, 28.55], [-10.13, 0.96, 28.22], [-5.44, 1.39, 28.45], [-9.55, 0.81, 27.15], [-6.32, 2.2, 28.02], [-5.97, 3.31, 27.59], [-8.9, 7.2, 26.92], [-7.51, 1.88, 28.07], [-9.58, 1.74, 26.29], [-0.07, 5.09, 46.31], [-11.56, 4.9, 46.37], [-1.37, 3.36, 46.1], [-12.81, 6.67, 46.14], [-12.38, 5.58, 45.75], [-0.95, 4.46, 45.72], [-12.81, 5.13, 44.62], [-1.45, 4.97, 44.65], [-3.39, 3.21, 44.39], [-14.79, 6.83, 44.35], [-1.88, 0.9, 44.37], [-13.31, 1.65, 44.38], [-2.27, 0.5, 43.24], [-13.69, 2.09, 43.27], [-13.08, 3.02, 42.72], [-1.64, 7.06, 42.64], [-14.68, 1.57, 42.7], [-3.29, 0.99, 42.72], [-3.23, 4.78, 42.26], [-14.67, 5.28, 42.15], [-13.09, 6.75, 42.15], [-1.67, 3.28, 42.22], [-13.62, 5.74, 41.65], [-2.28, 4.22, 41.67], [-13.11, 5.18, 40.66], [-1.95, 4.59, 40.52], [-14.79, 3.17, 40.43], [-3.38, 6.89, 40.43], [-1.25, 1.15, 40.22], [-12.41, 1.74, 40.35], [-0.77, 0.58, 39.2], [-12.16, 2.05, 39.15], [-1.3, 7.02, 38.72], [-12.84, 2.94, 38.58], [-11.25, 1.45, 38.53], [-14.96, 1.03, 38.64], [-14.96, 4.75, 38.22], [-11.24, 5.18, 38.32], [-1.32, 3.31, 38.16], [-12.82, 6.68, 38.27], [-12.16, 5.78, 37.71], [-0.78, 4.32, 37.67], [-12.41, 5.47, 36.52], [-1.26, 4.88, 36.65], [-3.38, 3.17, 36.43], [-14.78, 6.89, 36.43], [-1.96, 0.86, 36.34], [-13.11, 1.46, 36.22], [-2.2, 0.55, 35.14], [-13.59, 2.02, 35.19], [-13.05, 3.03, 34.71], [-1.51, 7.12, 34.57], [-14.62, 1.59, 34.64], [-3.11, 1.17, 34.52], [-3.12, 4.88, 34.32], [-14.6, 5.3, 34.23], [-13.06, 6.76, 34.14], [-1.54, 3.38, 34.27], [-13.59, 5.74, 33.67], [-2.21, 4.28, 33.71], [-13.11, 5.18, 32.65], [-1.95, 4.59, 32.52], [-14.79, 3.17, 32.43], [-3.38, 6.89, 32.42], [-1.08, 1.01, 32.12], [-12.71, 1.57, 32.15], [-0.79, 0.58, 30.97], [-12.21, 2.01, 31.07], [-1.43, 7.06, 30.5], [-12.74, 3.0, 30.51], [-11.21, 1.47, 30.59], [-15.09, 1.11, 30.31], [-15.11, 4.68, 30.23], [-11.3, 5.49, 30.03], [-1.51, 3.21, 30.24], [-13.1, 6.66, 30.29], [-12.43, 5.87, 29.63], [-0.88, 4.12, 29.68], [-12.87, 5.41, 28.53], [-1.24, 4.51, 28.52], [-3.56, 3.37, 28.46], [-0.04, 6.71, 28.24], [-2.14, 1.26, 27.97], [-13.16, 0.95, 28.22], [-3.0, 0.83, 27.17], [-13.52, 1.58, 27.23], [-12.88, 2.6, 26.86], [-3.19, 7.06, 27.06], [-14.55, 1.23, 26.6], [-3.69, 1.67, 26.51]], "largest_force_eV_per_A": 0.155}, "notes_on_the_results": {"warnings": ["ZnTiO₃'s bare levels, and so the dipole, are those of its partly filled plane, and may be far from a real surface's. So may the line-up, where the crystals hardly bond.", "The joined cell has rearranged, moving an atom of O in SrN₂O₆ by 1.7 Å, and another search could end elsewhere.", "In the joined cell, through much of the slab of SrN₂O₆, some distances between neighbours have changed by about 0.3 Å beyond any strain, so it may no longer have the structure that is named."]}, "run_times": ["structure search with the learned potential PET-MAD and D3 (390 atoms): 2,056 s on 16 vCPUs (AMD EPYC).", "r²SCAN+rVV10 potentials and edges of a bulk crystal in our DFT code, 2 runs (10 to 36 atoms): 6 to 10 s each on 16 vCPUs (AMD EPYC).", "HSE06 band edges of a bulk crystal in our DFT code (10 atoms): 10 s on 16 vCPUs (AMD EPYC).", "HSE06 band edges of a bulk crystal in our DFT code (36 atoms): 16 s on 60 vCPUs (AMD EPYC).", "r²SCAN+rVV10 relaxation of a slab in our DFT code, 4 runs (180 to 390 atoms): 275 to 3,644 s each on 16 vCPUs (Intel Xeon).", "r²SCAN+rVV10 single point of a slab in our DFT code (390 atoms): 383 s on 60 vCPUs (Intel Xeon).", "r²SCAN+rVV10 single point of a slab in our DFT code, 2 runs (180 to 210 atoms): 199 to 239 s each on 16 vCPUs (Intel Xeon)."]}